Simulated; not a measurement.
{"property": "how strain changes a point defect's energies", "host": "hexagonal La2O3", "formula": "La2O3", "defect": "F on a site of O paired with Y on a site of La", "symbol": "F_O–Y_La", "method": "Plane-wave PAW DFT, in a supercell of 120 sites with one k-point away from Γ, Gaussian smearing of 0.01 eV and no symmetry, at 0 K and without vibrations, dispersion or spin–orbit coupling. Each charge starts from its own lowest site, structure and spin, which a search of many sites, rebonded shapes and random moves had found in r²SCAN and HSE06, without strain and with an older build. HSE06 relaxed the atoms to 0.005 eV/Å without strain, and to 0.01 at each strain of the series. DD-r²SCAN and r²SCAN each moved the atoms again, without strain. Each method has its own lattice and elastic constants, and its cutoff's middle is 510 eV in HSE06, 570 eV in DD-r²SCAN and 570 eV in r²SCAN. DD-r²SCAN is a dielectric-dependent global hybrid on r²SCAN, whose 22.5% of exact exchange is the inverse of r²SCAN's optical permittivity. Each relaxed cell was searched for lower electronic states. A strained one starts from the unstrained structure and magnetic order, so another form may come lower under strain. Dipoles come from the stress less the perfect supercell's, averaged over the defect's own symmetry. Charged formation energies have Kumagai and Oba's correction, with r²SCAN's static permittivity and its slope in the strain. Their dipoles take the band edge's own slope, in place of the program's estimated offset.", "known_error": "Against measurements, and as a share of their mean size, HSE06 missed the volumes of 12 dopants in Si, Ge, GaAs and diamond by 20% on average, the pressure shifts of 16 levels in Si, Ge, GaAs and InP by 19%, and the traceless dipoles of 6 defects in Si and diamond by 26%, with every clear sign right. Most of those levels' shifts are largely the band's own. No other host was checked, and so no oxide or nitride.", "definitions": "Strain and stress are positive in tension. The conventional cell's a lies along x and its b in the plane of x and y, and tensors are listed as xx, yy, zz, yz, xz and xy. The elastic dipole is minus the formation energy's slope in the strain, with the atoms' chemical potentials fixed. The relaxation volume is that energy's slope in the pressure, where 1 Å³ is 6.24 meV/GPa. It's the crystal's change of volume at a fixed number of sites. An atom's listed neighbours are only its nearest, and may leave out bonds that are over about a tenth longer. A charged defect's values depend on where its electrons go, and have the Fermi level tied to the valence band's top unless they name the conduction band. Where a strain splits either edge, dipoles and slopes take its mean, while the series takes the highest valence state and the lowest conduction one. In this host two valleys of the valence band's top are nearly level, so its slope is a blend of theirs. Under biaxial strain the crystal is a film on the named plane with a free face, and under uniaxial stress a bar along the named direction with free sides, both by linear elasticity. Slopes are for the printed orientation under each equivalent plane or direction. The series takes at each sign the one that lowers the energy most, as if the defect could turn. Each charge is oriented and turned by itself, so the difference of two charges' printed slopes needn't be a level's. The values hold only for the printed form and its copies under the host's symmetry. Any form on an unlike site or along an unlike bond wasn't strained, though it can lie close in energy and have slopes of the other sign.", "notes": [], "host_crystal": {"space_group": "P-3m1", "a_b_c_Å": {"HSE06": [3.919, 3.919, 6.139], "DD-r²SCAN": [3.923, 3.923, 6.111], "r²SCAN": [3.935, 3.935, 6.127]}, "volume_per_atom_Å3": {"HSE06": 16.33, "DD-r²SCAN": 16.29, "r²SCAN": 16.43}, "bulk_modulus_GPa": {"HSE06": 117, "DD-r²SCAN": 121, "r²SCAN": 116}, "elastic_constants_in_HSE06_GPa": {"C11": 215, "C12": 127, "C13": 83, "C14": 35, "C24": -35, "C33": 138, "C44": 63, "C56": 35, "C66": 44}, "band_gap_eV": {"HSE06": 5.28, "DD-r²SCAN": 6.05, "r²SCAN": 4.23}, "gap_under_pressure_meV_per_GPa": {"HSE06": 5.2, "DD-r²SCAN": 3.0, "r²SCAN": 1.8}, "dipole_to_add_per_unit_charge_for_the_conduction_band_in_HSE06_eV": [3.6, 3.6, -1.3, 0.0, 0.0, 0.0]}, "states": [{"charge": 1, "net_spin_μB": 0, "structure_in_HSE06": {"point_group_within_0.1_Å": "m", "in_words": "One F has 5 La at 2.76 to 2.82 Å, 1 Y at 2.90 Å and 6 O at 3.03 to 3.10 Å, and lies on a site of O, which in the perfect crystal has 6 neighbours at a mean 2.73 Å. One Y has 4 O at 2.18 to 2.28 Å and 2 O at 2.57 to 2.59 Å, and lies 0.18 Å from a site of La, which in the perfect crystal has 7 neighbours at a mean 2.53 Å.", "nearest_atoms_Å": ["F 1.02 -0.59 0.83", "Y -1.02 0.59 -0.84", "O -2.85 1.65 -1.40", "O 0.95 1.55 -1.31", "O -0.86 -1.60 -1.31", "O -0.96 0.56 -3.12", "O -2.73 -0.50 0.75", "O -0.93 2.63 0.75", "La 1.02 1.72 2.35", "La -0.97 -1.75 2.34", "La 3.04 0.57 -0.74", "La 1.03 -2.92 -0.75", "La 3.08 -1.78 2.36", "O 2.96 0.50 2.95", "O 1.04 -2.81 2.95", "O -0.87 0.50 3.01", "O 2.96 -1.71 -1.32"]}, "Bader_charges_and_volumes_in_HSE06": "F -0.88 e and 14.2 Å³; Y +2.23 e and 13.3 Å³; the perfect host's La +2.13 e and 18.6 Å³; the perfect host's O -1.42 e and 14.8 Å³", "elastic_dipole_eV": {"HSE06": [-3.1, -3.4, -2.2, -0.1, 0.2, -0.3], "DD-r²SCAN": [-3.8, -4.3, -2.8, -0.1, 0.2, -0.4], "r²SCAN": [-4.1, -4.5, -2.2, -0.1, 0.2, -0.3]}, "relaxation_volume_Å3": {"HSE06": -3.5, "DD-r²SCAN": -4.3, "r²SCAN": -4.1}, "relaxation_volume_with_the_Fermi_level_at_the_conduction_band_Å3": {"HSE06": -2.7, "DD-r²SCAN": -3.9, "r²SCAN": -3.8}, "slopes_of_the_formation_energy": {"meV_per_%_of_biaxial_strain": {"(0 0 1)": {"HSE06": 39, "DD-r²SCAN": 45, "r²SCAN": 58}}, "meV_per_%_of_strain_under_uniaxial_stress": {"[1 0 0], [0 1 0]": {"HSE06": 3, "DD-r²SCAN": 4, "r²SCAN": 7}, "[1 1 0]": {"HSE06": 14, "DD-r²SCAN": 17, "r²SCAN": 19}}}}, {"charge": -1, "net_spin_μB": 0, "structure_in_HSE06": {"point_group_within_0.1_Å": "1", "in_words": "One Y has 4 O at 2.22 to 2.29 Å, 1 F at 2.46 Å and 1 O at 2.64 Å, and lies 0.28 Å from a site of La, which in the perfect crystal has 7 neighbours at a mean 2.53 Å. One F lies between the sites, with 1 Y at 2.46 Å, 6 O at 2.54 to 2.57 Å, 5 La at 2.63 to 2.72 Å and 1 O at 2.98 Å. A site of O, which in the perfect crystal has 6 neighbours at a mean 2.73 Å, is empty, with 5 La at 2.73 to 2.81 Å and 1 Y at 2.90 Å from its middle.", "nearest_atoms_Å": ["Y 0.07 0.68 -0.16", "F 1.92 -0.34 -1.43", "O 1.81 2.02 -0.50", "O -0.17 -1.49 -0.58", "O -0.12 0.81 -2.43", "O -1.86 1.84 -0.55", "O 3.98 -1.51 -0.48", "O 1.93 -2.72 -2.41", "O 3.97 0.88 -2.38", "La 3.79 0.79 0.04", "O 1.83 -0.32 1.54", "La 1.90 -2.53 0.02", "La 3.84 -1.42 -2.94", "La 1.91 1.88 -2.97", "La 0.01 -1.47 -3.00", "La -3.91 0.82 0.05", "La 0.02 -1.47 3.12", "La -1.97 1.99 3.15", "La -2.03 -2.67 0.05", "La -4.01 -1.50 3.16"]}, "elastic_dipole_eV": {"HSE06": [6.4, 7.7, 3.5, 1.1, 0.0, 0.4], "DD-r²SCAN": [5.9, 7.2, 2.8, 1.1, -0.1, 0.5], "r²SCAN": [6.3, 7.4, 1.7, 0.9, 0.0, 0.5]}, "relaxation_volume_Å3": {"HSE06": 6.7, "DD-r²SCAN": 5.5, "r²SCAN": 5.0}, "relaxation_volume_with_the_Fermi_level_at_the_conduction_band_Å3": {"HSE06": 5.8, "DD-r²SCAN": 5.0, "r²SCAN": 4.7}, "slopes_of_the_formation_energy": {"meV_per_%_of_biaxial_strain": {"(0 0 1)": {"HSE06": -99, "DD-r²SCAN": -95, "r²SCAN": -115}}, "meV_per_%_of_strain_under_uniaxial_stress": {"[1 0 0]": {"HSE06": 4, "DD-r²SCAN": 1, "r²SCAN": -6}, "[1 1 0]": {"HSE06": -32, "DD-r²SCAN": -35, "r²SCAN": -38}, "[0 1 0]": {"HSE06": -23, "DD-r²SCAN": -21, "r²SCAN": -22}}}}], "levels": [{"transition": "(+1/-1)", "notes": ["In r²SCAN it lies outside the gap."], "above_the_valence_band_eV": {"HSE06": 5.01, "DD-r²SCAN": 5.48, "r²SCAN": 4.28}, "growth_of_its_distance_from_the_valence_band_meV_per_GPa": {"HSE06": 32, "DD-r²SCAN": 31, "r²SCAN": 28}, "growth_of_its_distance_from_the_conduction_band_meV_per_GPa": {"HSE06": -27, "DD-r²SCAN": -28, "r²SCAN": -26}}], "agreement_of_the_methods": "Each of the defect's volumes and slopes has 3 methods. Of the 11 that aren't close to zero, they agree on every sign, and their range is a median 18% of the largest size. They agree on the order of the charges' volumes.", "series_in_HSE06": {"hydrostatic_pressure": {"volume_change_%": [-1.5, 0.0, 1.5], "pressure_GPa": [1.81, 0.0, -1.7], "band_gap_eV": [5.284, 5.28, 5.272], "charge_+1": {"change_in_formation_energy_meV": [-40, 0, 31], "the_same_at_the_conduction_band_meV": [-35, 0, 23], "mean_distance_from_F_to_its_5_nearest_La_Å": [2.777, 2.792, 2.804], "mean_distance_from_Y_to_its_4_nearest_O_Å": [2.232, 2.24, 2.251]}, "charge_-1": {"change_in_formation_energy_meV": [66, 0, -78], "mean_distance_from_Y_to_its_4_nearest_O_Å": [2.252, 2.256, 2.26], "mean_distance_from_F_to_its_1_nearest_Y_Å": [2.475, 2.465, 2.456]}, "(+1/-1)_above_the_valence_band_eV": [5.063, 5.011, 4.956]}, "biaxial_strain_on_(0 0 1)": {"strain_%": [-2.0, -1.0, 0.0, 1.0, 2.0], "stress_GPa": [-5.24, -2.52, 0.0, 2.3, 4.39], "volume_change_per_unit_strain": 0.79, "band_gap_eV": [5.377, 5.353, 5.28, 5.163, 5.05], "rise_of_the_valence_top_beyond_its_mean_slope_meV": [62, 15, 0, 29, 56], "charge_+1": {"change_in_formation_energy_meV": [-31, -27, 0, 61, 106], "the_same_at_the_conduction_band_meV": [66, 46, 0, -56, -124], "mean_distance_from_F_to_its_5_nearest_La_Å": [2.779, 2.786, 2.792, 2.799, 2.805], "mean_distance_from_Y_to_its_4_nearest_O_Å": [2.217, 2.229, 2.24, 2.256, 2.274]}, "charge_-1": {"change_in_formation_energy_meV": [143, 86, 0, -130, -265], "mean_distance_from_Y_to_its_4_nearest_O_Å": [2.233, 2.244, 2.256, 2.272, 2.289], "mean_distance_from_F_to_its_1_nearest_Y_Å": [2.464, 2.465, 2.465, 2.462, 2.454]}, "(+1/-1)_above_the_valence_band_eV": [5.098, 5.067, 5.011, 4.916, 4.825]}, "uniaxial_stress_along_[1 0 0]_unless_another_is_named": {"strain_%": [-1.0, 0.0, 1.0], "stress_GPa": [-0.83, 0.0, 0.81], "volume_change_per_unit_strain": 0.13, "band_gap_eV": [5.257, 5.28, 5.249], "rise_of_the_valence_top_beyond_its_mean_slope_meV": [35, 0, 14], "charge_+1": {"direction": ["[1 1 0]", null, "[1 0 0]"], "change_in_formation_energy_meV": [19, 0, 15], "the_same_at_the_conduction_band_meV": [-3, 0, -16], "mean_distance_from_F_to_its_5_nearest_La_Å": [2.775, 2.792, 2.784], "mean_distance_from_Y_to_its_4_nearest_O_Å": [2.239, 2.24, 2.242]}, "charge_-1": {"direction": ["[1 0 0]", null, "[1 1 0]"], "change_in_formation_energy_meV": [-39, 0, -47], "mean_distance_from_Y_to_its_4_nearest_O_Å": [2.253, 2.256, 2.261], "mean_distance_from_F_to_its_1_nearest_Y_Å": [2.443, 2.465, 2.438]}, "(+1/-1)_above_the_valence_band_eV": [4.981, 5.011, 4.98]}}, "run_times": ["HSE06 relaxation and search for lower states of the perfect supercell, in the DFT code (120 atoms): 48 s on one H200.", "HSE06 relaxation and search for lower states, in the DFT code, 2 runs (120 atoms): 31 to 38 s each on one H100.", "HSE06 relaxations and searches for lower states under strain of the perfect supercell, in the DFT code, 4 runs (120 atoms): 49 to 87 s each on one H200.", "HSE06 relaxations and searches for lower states under strain, in the DFT code, 2 runs (120 atoms): 194 to 320 s each on one H100.", "DD-r²SCAN relaxation and search for lower states of the perfect supercell, in the DFT code (120 atoms): 39 s on one H200.", "DD-r²SCAN relaxation and search for lower states, in the DFT code, 2 runs (120 atoms): 43 to 54 s each on one H100.", "r²SCAN relaxation and search for lower states of the perfect supercell, in the DFT code (120 atoms): 177 s on 8 vCPUs (AMD EPYC).", "r²SCAN relaxation and search for lower states, in the DFT code, 2 runs (120 atoms): 334 to 835 s each on 8 vCPUs (AMD EPYC 9755)."]}